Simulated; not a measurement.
{"formula": "Ga2GeS4", "space_group": "Cccm", "property": "phonon spectrum", "method": {"name": "harmonic phonons by finite displacements in r²SCAN", "program": "Our DFT code for the forces and phonopy 4.13 for the interpolation, with our own scripts for the force constants and sums", "known_error": "In our tests of r²SCAN, 11 of 136 crystals with a measured structure had an imaginary mode, and in 7 crystals whose lowest mode was at 20i to 73i cm⁻¹, VASP's lay within 9 cm⁻¹ of it."}, "notes": ["The force constants are from frozen waves at 6 distinct wavevectors, on a superlattice that is at least 11 Å across.", "The LO–TO splitting is from Born charges and ε∞ found by perturbation theory in our DFT code with r²SCAN.", "The zone's boundary is listed only where a wave doubles the cell.", "The dispersion's lines are in the reciprocal axes of the conventional cell, and run from Γ up to the wave that doubles the primitive cell. A point with * is interpolated, which is least sure for the lowest branches, and can make a real mode imaginary. At ζ = 0 the longitudinal modes have their shift for that direction.", "A negative frequency is an imaginary one.", "Wavevectors q are in the reciprocal axes of the conventional cell. After ≡ comes the shortest equivalent one.", "The remaining notes are on the crystal's structure and ground state.", "The gap in r²SCAN is typically 20 to 30% too narrow, by our tests."], "caution": "Some of these results are doubtful; see the notes after them.", "structure": {"cell": {"a": 6.009, "b": 9.912, "c": 9.918}, "sites": [["Ge", "4a", 0, 0, 0.25], ["Ga", "8l", 0.002, 0.2682, 0], ["S", "8k", 0.25, 0.25, 0.1741], ["S", "8l", 0.2237, 0.9224, 0]], "relaxed_in": "r²SCAN", "starting_structure": "a guess, made by putting other elements into a known structure and scaling its cell"}, "values": {"has_imaginary_modes": true, "most_imaginary_frequency_cm-1": -131, "most_imaginary_at": "q = (0, 0, 1/2)", "highest_frequency_cm-1": 413, "optical_frequencies_at_gamma_cm-1": [-130, -126, -113, -101, -83, 76, 77, 96, 102, 103, 104, 117, 118, 121, 128, 156, 160, 170, 171, 175, 194, 213, 219, 282, 285, 288, 289, 303, 304, 305, 308, 334, 342, 344, 359, 360, 374, 401, 413], "frequencies_at_zone_boundary_cm-1": {"q = (0, 0, 1/2)": [-131, -131, -89, -89, 32, 32, 51, 51, 71, 71, 102, 102, 103, 103, 117, 117, 126, 126, 157, 157, 172, 172, 204, 204, 216, 216, 283, 283, 289, 289, 304, 304, 305, 305, 339, 339, 358, 358, 374, 374, 407, 407], "q = (1, 0, 0) ≡ (0, 1, 0)": [-125, -73, -60, -44, 57, 68, 70, 74, 83, 87, 99, 101, 110, 111, 111, 120, 122, 127, 154, 179, 182, 185, 186, 205, 217, 226, 285, 287, 288, 289, 305, 309, 315, 317, 339, 355, 359, 365, 369, 379, 383, 403], "q = (1/2, 1/2, 0)": [-120, -113, -100, -47, -34, 55, 71, 74, 75, 94, 105, 108, 110, 110, 127, 133, 146, 150, 151, 153, 155, 164, 170, 180, 187, 195, 295, 295, 297, 297, 299, 311, 321, 321, 334, 354, 356, 358, 370, 383, 384, 400], "q = (1/2, 1/2, 1/2)": [-120, -98, -84, -70, -10, 47, 62, 78, 82, 91, 105, 106, 109, 110, 131, 146, 146, 147, 153, 153, 154, 165, 167, 180, 186, 192, 294, 296, 296, 298, 301, 310, 316, 320, 334, 355, 357, 364, 371, 382, 388, 391], "q = (1, 0, 1/2) ≡ (0, 1, 1/2)": [-102, -102, -25, -25, 52, 52, 74, 74, 89, 89, 92, 92, 107, 107, 109, 109, 126, 126, 172, 172, 187, 187, 194, 194, 221, 221, 286, 286, 288, 288, 307, 307, 316, 316, 349, 349, 360, 360, 371, 371, 396, 396]}, "dispersion_cm-1": {"(ζ, 0, 0)": {"ζ = 0": [-130, -126, -113, -101, -36, 0, 0, 0, 77, 81, 96, 102, 103, 104, 117, 118, 121, 128, 156, 160, 170, 175, 177, 194, 213, 219, 285, 288, 289, 303, 304, 305, 308, 309, 342, 344, 359, 360, 374, 383, 401, 413], "ζ = 1/2*": [-111, -97, -85, -76, -34, 24, 71, 72, 73, 80, 101, 107, 112, 116, 123, 139, 142, 143, 149, 154, 158, 164, 171, 177, 179, 198, 294, 295, 296, 301, 306, 311, 314, 322, 341, 345, 356, 357, 378, 383, 385, 399], "ζ = 1": [-125, -73, -60, -44, 57, 68, 70, 74, 83, 87, 99, 101, 110, 111, 111, 120, 122, 127, 154, 179, 182, 185, 186, 205, 217, 226, 285, 287, 288, 289, 305, 309, 315, 317, 339, 355, 359, 365, 369, 379, 383, 403]}, "(0, ζ, 0)": {"ζ = 0": [-130, -113, -101, -83, 0, 0, 0, 59, 76, 96, 100, 102, 103, 104, 117, 118, 121, 128, 156, 160, 171, 175, 194, 204, 213, 219, 282, 287, 288, 289, 304, 305, 308, 310, 334, 342, 359, 360, 370, 374, 401, 413], "ζ = 1/2*": [-113, -94, -87, -41, 27, 32, 46, 66, 83, 90, 93, 95, 100, 104, 110, 118, 124, 124, 154, 174, 179, 181, 194, 201, 215, 222, 285, 285, 288, 288, 305, 307, 311, 314, 341, 349, 357, 360, 371, 374, 393, 408], "ζ = 1": [-125, -73, -60, -44, 57, 68, 70, 74, 83, 87, 99, 101, 110, 111, 111, 120, 122, 127, 154, 179, 182, 185, 186, 205, 217, 226, 285, 287, 288, 289, 305, 309, 315, 317, 339, 355, 359, 365, 369, 379, 383, 403]}, "(0, 0, ζ)": {"ζ = 0": [-130, -126, -113, -83, 0, 0, 0, 76, 77, 96, 98, 102, 103, 104, 117, 118, 121, 128, 156, 160, 170, 171, 194, 213, 215, 219, 282, 285, 288, 289, 303, 304, 305, 308, 334, 344, 359, 360, 372, 374, 401, 413], "ζ = 1/4*": [-131, -129, -104, -83, 12, 22, 38, 65, 68, 93, 99, 100, 104, 104, 117, 120, 122, 128, 156, 159, 171, 172, 197, 211, 214, 219, 282, 284, 288, 289, 303, 304, 305, 307, 335, 342, 359, 359, 373, 374, 402, 411], "ζ = 11/24*": [-131, -131, -91, -88, 29, 34, 50, 53, 66, 75, 101, 102, 103, 104, 117, 118, 126, 127, 157, 157, 172, 172, 203, 206, 216, 217, 283, 284, 288, 289, 304, 304, 305, 306, 338, 340, 358, 359, 374, 375, 406, 407], "ζ = 1/2": [-131, -131, -89, -89, 32, 32, 51, 51, 71, 71, 102, 102, 103, 103, 117, 117, 126, 126, 157, 157, 172, 172, 204, 204, 216, 216, 283, 283, 289, 289, 304, 304, 305, 305, 339, 339, 358, 358, 374, 374, 407, 407]}}, "density_of_states": {"bin_width_cm-1": 25, "percent_of_modes": [1, 2, 5, 8, 11, 6, 7, 8, 3, 0, 0, 9, 10, 4, 9, 5, 1], "percent_imaginary": 11.0}, "mean_frequency_cm-1": null, "zero_point_energy_meV_per_atom": null, "vibrational_entropy_J_per_K_mol_atoms": null, "isochoric_heat_capacity_J_per_K_mol_atoms": null}, "ground_state": {"method": "r²SCAN", "program": "our DFT code", "energy_above_hull_meV_per_atom": 135, "magnetic_order": "none"}, "notes_on_the_results": {"notes": ["There are imaginary modes at 6 of the 6 wavevectors that were calculated. The lowest calculated mode is 131i cm⁻¹ at q = (0, 0, 1/2). It has 75% of its kinetic energy on Ge and 21% on S, and moves the atoms mostly along b. Ge moves furthest. So the crystal would distort at 0 K, unless zero-point motion prevents it. Heat can make such a structure stable, which harmonic phonons can't show.", "The optical frequencies at Γ are without the shift of the longitudinal modes, which takes none above the highest.", "The sums over the modes don't count as values, since they need every mode to be real. With every imaginary mode, which is 11.0% of all, taken as a real one of the same size, the sums over the zone give a mean frequency of 201 cm⁻¹, a zero-point energy of 37.4 meV per atom, and at 298 K an entropy of 32.0 and a heat capacity of 22.6 J/(K·mol of atoms). The lowest gap in the spectrum runs from 226 to 282 cm⁻¹.", "The remaining notes are on the crystal's structure and ground state.", "The crystal's relaxation moved far from the starting structure."]}, "run_times": {"this_property": ["Our DFT code, r²SCAN single point (14 atoms, 128 k-points): 21 s on 4 vCPUs (AMD EPYC).", "Our DFT code, r²SCAN single point, 57 runs: from 10 s (14 atoms, 128 k-points) to 40 s (28 atoms, 64 k-points) on 16 vCPUs (AMD EPYC), summing to 23 min.", "Our DFT code, r²SCAN DFPT permittivity and Born charges with their ground state (14 atoms, 48 k-points, 192-point k-mesh for the density and further k-points of its own for the field's response): 50 s on 16 vCPUs (AMD EPYC).", "phonopy, phonon spectrum and thermal properties from given force constants (14 atoms): 3 s on 4 vCPUs (AMD EPYC).", "phonopy, phonon density of states from given force constants (14 atoms): 2 s on 4 vCPUs (AMD EPYC).", "phonopy, phonon dispersion from given force constants (14 atoms): 1 s on 4 vCPUs (AMD EPYC).", "Together these used 6.4 vCPU-hours."]}}